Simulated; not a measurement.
{"material": "C2/m CuAl(11-2) on F-43m HfPdSn(110)", "family": "metals on semiconductors and insulators", "design": {"substrate": "HfPdSn", "film": "CuAl", "fit": 1}, "method": "One abrupt interface between two stoichiometric slabs in vacuum, at 0 K, with the film strained to the substrate. Indices are on the axes of each space group's standard setting. Each crystal was relaxed beforehand in r²SCAN+rVV10 in VASP. The learned potential PET-MAD ranked its faces and endings, and with D3 chose the arrangement, and but for magnetic metals and some other magnets set the film's thinning and inner displacements and each slab's far face, which DFT holds as they are. r²SCAN+rVV10 in our DFT code (PAW, 480 eV, dipole correction) relaxed up to 6 Å on each side of the interface, and the same atoms of each slab alone, for up to three pairs of endings. The values are those of the pair with the highest work of separation less the cost of its two cuts, which is the potential's less what the bare slabs gain in DFT. Band edges are those of the unstrained bulk crystals in HSE06, plus any spin–orbit shift from r²SCAN in VASP, lined up by the atoms' potentials in each slab's middle, and followed to the interface along any field there.", "check_against_measurements": {"summary": "The barriers were compared with published measurements on 249 pairs, whatever face was measured and with a pair's two barriers related by its measured gap, and were 0.45 eV off for electrons and 0.53 for holes (root mean square), with the largest misses on wide gaps. Their differences between two substrates under one metal beat predicting none, though for electrons only narrowly without the gaps of over 5 eV, but those between two metals on one substrate didn't: they were 0.44 eV off against 0.38, though 70% of those measured at 0.2 eV or more had the right sign. The works were compared with those of 62 pairs, mostly from liquid drops on ceramics or glass and then raised by 28% (the median by which the solid metals' calculated surface energies exceed their liquids' measured surface tensions), and were 0.76 J/m² too high on average, most of all on nitrides, SiC and diamond, and their differences were worse than predicting none (1.04 against 0.54 J/m²). The dipole is unchecked. Where two metals' barriers were calculated to differ by 0.65 eV or more, the measured difference was typically a third of that, so a ranking of metals is the calculation's, and may not hold in real contacts. The 25 electron barriers that were calculated at 0.6 eV or less, with 1.5 eV or more for holes, were 0.5 eV too low on average. About a fifth of the library was added after this comparison: most of its magnets, ordered alloys and semimetals, every crystal of over 24 atoms, and those with Pr, Nd or a noble gas. Eleven electron barriers with those metals, seven of them Cr's, were then 0.77 eV off, or 0.43 without Cr on BN, which was 2.2 eV too low. Three more were stopped unfinished.", "properties": {"electron barrier": {"bar": "missed, with an error in a change of substrate of 0.63 eV, against a bar of 0.40 and 1.31 for predicting no change", "least_change_taken_as_resolved": "0.65 eV"}, "hole barrier": {"bar": "missed, with an error in a change of substrate of 0.80 eV, against a bar of 0.40 and 1.71 for predicting no change", "least_change_taken_as_resolved": "0.8 eV"}}, "failed": {"a barrier's change between two metals on one substrate": "an error of 0.44 eV, against a bar of 0.40 and 0.38 for predicting no change", "work of separation": "an error in a change of 1.04 J/m², against a bar of 0.45 and 0.54 for predicting no change"}}, "known_limit": "Against measurements of liquid metals on crystals with a gap, this method's works of separation did worse than predicting no change. They are those of ideal, clean faces, and can be many times the measured ones, above all on diamond, SiC and nitrides. Our DFT code often warns that a k-mesh, which is shifted off Γ, lacks the crystal's symmetry. For 107 bulk crystals with that warning, the HSE06 gaps were within 0.1 eV of VASP's. Its effect on the slabs is untested.", "warnings": ["Nothing tests how far the two crystals would react in time, or whether this interface could be grown. Other faces, endings or oxygen contents can give very different values."], "caution": "Some of these results are doubtful; see the notes after them.", "substrate": {"formula": "HfPdSn", "space_group": "F-43m", "lattice_lengths_A": [6.301, 6.301, 6.301], "face": "(110)", "cells_in_the_ending": 1, "outer_planes_before_relaxing": "HfPdSn, HfPdSn at 2.2 Å", "on_the_relaxed_bare_face": "each element's outermost atom lies at a depth of 0.0 Å for Sn, 0.3 Å for Pd and 0.3 Å for Hf", "hse06_gap_eV": 0.58, "r2scan_rvv10_gap_without_spin_orbit_coupling_eV": 0.48, "spin_orbit_coupling_included": true, "bare_ionisation_energy_eV": 4.67, "bare_electron_affinity_eV": 4.09}, "film": {"formula": "CuAl", "space_group": "C2/m", "lattice_lengths_A": [11.932, 4.062, 6.834], "face": "(11-2)", "cells_in_the_ending": 1, "outer_planes_before_relaxing": "CuAl, CuAl₂ at 0.6 Å, CuAl at 0.9 Å, CuAl at 1.4 Å", "on_the_relaxed_bare_face": "each element's outermost atom lies at a depth of 0.0 Å for Cu and 0.2 Å for Al", "note": "The lattice lengths are the unstrained crystal's, and the bare levels the strained film's.", "bare_work_function_eV": 4.38}, "fit": "1 cell of CuAl(11-2) on 2 of HfPdSn(110), with [1-10] along [001], in 56.1 Å² and 110 atoms; the film is strained by +4.4% and +0.0% in the plane and −1.4% along its normal", "values": {"electron_barrier_eV": 0.16, "hole_barrier_eV": 0.42, "work_of_separation_J_per_m2": 2.84, "shortest_distance_across_A": 2.5, "interface_dipole_eV": 0.13}, "standard_errors": {}, "definitions": {"electron_barrier_eV": "The substrate's conduction edge less the Fermi level.", "hole_barrier_eV": "The Fermi level less the substrate's valence edge.", "work_of_separation_J_per_m2": "The energy to part the interface into two relaxed slabs, with the film still strained.", "shortest_distance_across_A": "The shortest distance between an atom of the substrate and one of the film.", "interface_dipole_eV": "How far joining raises the film's levels against the substrate's, from where a common vacuum level puts them."}, "search": ["the learned potential PET-MAD, with D3's dispersion, relaxed 48 placings of 3 pairs of endings, and has a work of separation of 2.98 J/m² for this one", "HfPdSn ends, before relaxing and in one cell of its face, in HfPdSn, HfPdSn at 2.2 Å", "CuAl ends, before relaxing and in one cell of its face, in CuAl, CuAl₂ at 0.6 Å, CuAl at 0.9 Å, CuAl at 1.4 Å"], "other_endings": ["in the same DFT with CuAl ending in Cu, Cu at 0.6 Å, CuAl at 1.1 Å, CuAl₂ at 1.7 Å, which ranks 0.09 J/m² behind: electron barrier 0.13 eV, hole barrier 0.45 eV, dipole +0.07 eV and work of separation 2.90 J/m², with a bare work function of 4.29 eV for CuAl and Al–Pd nearest across (its joined cell's furthest atom, of Cu, moved 1.29 Å; less sure, for states deep in a bare slab's gap and a rearranged joined cell)", "in the same DFT with CuAl ending in Cu, CuAl at 0.6 Å, CuAl₂ at 1.1 Å, CuAl at 1.5 Å, which ranks 0.12 J/m² behind: electron barrier 0.16 eV, hole barrier 0.42 eV, dipole +0.13 eV and work of separation 2.63 J/m², with a bare work function of 4.38 eV for CuAl and Al–Pd nearest across (its joined cell's furthest atom, of Cu, moved 0.43 Å; less sure, for states deep in a bare slab's gap and a rearranged bare slab)"], "bonding": "shortest distance across 2.50 Å (Al–Pd, the film's atom first); contacts within 1.17 times their covalent radii and 0.7 Å of both atoms' shortest: Al–Pd 3.6 per nm² at 2.50–2.61 Å, Cu–Pd 5.3 per nm² at 2.61–2.84 Å, Cu–Sn 5.3 per nm² at 2.66–2.86 Å, Al–Sn 5.3 per nm² at 2.74–2.99 Å, Al–Hf 8.9 per nm² at 2.85–3.19 Å, Cu–Hf 5.3 per nm² at 2.89–3.13 Å", "structure": {"cell_A": [[0.0, 6.301, 0.0], [-8.911, 0.0, 0.0], [0.0, 0.0, 46.08]], "symbols": "Hf Pd Sn Hf Pd Sn Hf Pd Sn Hf Pd Sn Hf Pd Sn Hf Pd Sn Hf Pd Sn Hf Pd Sn Hf Pd Sn Hf Pd Sn Hf Pd Sn Hf Pd Sn Hf Pd Sn Hf Pd Sn Hf Pd Sn Hf Pd Sn Hf Pd Sn Hf Pd Sn Hf Pd Sn Hf Pd Sn Cu Cu Al Al Cu Al Cu Al Al Cu Cu Cu Al Al Cu Al Cu Al Al Cu Cu Cu Al Al Cu Al Cu Al Al Cu Cu Cu Al Al Cu Al Cu Al Al Cu Cu Cu Al Al Cu Al Cu Al Al Cu", "substrate_atoms": 60, "positions_from_the_learned_potential_A": [[-2.22, 3.12, 6.82], [-8.91, 1.55, 6.79], [-2.23, 6.2, 6.51], [-4.45, 0.0, 8.89], [-2.23, 4.73, 8.96], [-4.46, 3.16, 8.94], [-2.23, 3.15, 11.16], [-4.46, 1.58, 11.16], [-2.23, 0.0, 11.16], [-0.0, 0.0, 13.39], [-2.23, 4.73, 13.39], [-4.46, 3.15, 13.39], [-2.23, 3.15, 15.62], [-4.46, 1.58, 15.62], [-2.23, 0.0, 15.62], [-4.46, 0.0, 17.85], [-2.23, 4.73, 17.85], [-0.0, 3.15, 17.85], [-2.23, 3.15, 20.07], [-0.0, 1.58, 20.07], [-2.23, 0.0, 20.07], [-4.45, 6.29, 22.29], [-2.23, 4.73, 22.31], [-4.45, 3.16, 22.28], [-2.24, 3.13, 24.51], [-4.45, 1.56, 24.46], [-2.24, 6.29, 24.57], [-4.39, 0.18, 26.88], [-2.27, 4.71, 26.77], [-4.54, 3.25, 26.57], [-6.68, 3.12, 6.82], [-4.45, 1.55, 6.79], [-6.68, 6.2, 6.51], [-8.91, 0.0, 8.89], [-6.68, 4.73, 8.96], [-0.0, 3.16, 8.94], [-6.68, 3.15, 11.16], [0.0, 1.58, 11.16], [-6.68, 0.0, 11.16], [-4.46, 0.0, 13.39], [-6.68, 4.73, 13.39], [0.0, 3.15, 13.39], [-6.68, 3.15, 15.62], [0.0, 1.58, 15.62], [-6.68, 0.0, 15.62], [0.0, 0.0, 17.85], [-6.68, 4.73, 17.85], [-4.46, 3.15, 17.85], [-6.68, 3.15, 20.07], [-4.46, 1.58, 20.07], [-6.68, 0.0, 20.07], [-8.91, 6.3, 22.3], [-6.69, 4.73, 22.29], [-0.01, 3.14, 22.3], [-6.68, 3.16, 24.48], [-0.01, 1.53, 24.51], [-6.68, 0.03, 24.54], [-0.03, 6.28, 26.9], [-6.68, 4.84, 26.72], [-8.87, 3.14, 26.63], [-1.48, 0.46, 39.57], [-3.0, 4.87, 39.36], [-5.51, 5.48, 39.08], [-0.43, 4.65, 39.27], [-7.05, 3.58, 38.99], [-4.49, 3.04, 39.01], [-2.0, 2.69, 38.7], [-8.5, 1.62, 38.75], [-3.47, 0.63, 38.2], [-6.03, 1.42, 38.17], [-7.56, 5.71, 37.7], [-8.89, 3.61, 37.05], [-2.57, 4.34, 36.93], [-6.32, 3.65, 36.66], [-4.1, 2.29, 36.53], [-1.44, 1.77, 36.47], [-7.79, 1.42, 36.25], [-5.56, 0.07, 36.15], [-0.31, 5.6, 35.75], [-2.98, 0.11, 35.68], [-4.43, 4.35, 35.15], [-5.88, 2.28, 34.62], [-8.51, 3.07, 34.58], [-3.28, 2.33, 34.2], [-1.08, 0.96, 34.08], [-7.35, 0.53, 33.93], [-4.72, 0.11, 33.78], [-2.52, 5.04, 33.66], [-6.2, 4.27, 33.3], [-8.84, 5.08, 33.23], [-1.39, 3.03, 32.72], [-2.85, 0.96, 32.15], [-5.39, 1.78, 32.12], [-0.25, 1.01, 31.78], [-6.89, 5.9, 31.63], [-4.33, 5.51, 31.4], [-1.74, 5.15, 31.31], [-8.41, 3.72, 31.21], [-3.07, 2.98, 30.81], [-5.81, 3.75, 30.73], [-7.17, 1.68, 30.35], [-8.68, 5.96, 29.79], [-2.56, 0.35, 29.44], [-6.22, 5.9, 29.07], [-3.93, 4.58, 29.07], [-1.29, 4.3, 29.02], [-7.61, 3.79, 28.91], [-5.13, 2.08, 29.02], [-0.32, 1.86, 29.03], [-2.71, 2.4, 28.29]], "relaxed_positions_A": [[-2.22, 3.12, 6.82], [-8.91, 1.55, 6.79], [-2.23, 6.2, 6.51], [-4.45, 0.0, 8.89], [-2.23, 4.73, 8.96], [-4.46, 3.16, 8.94], [-2.23, 3.15, 11.16], [-4.46, 1.58, 11.16], [-2.23, 0.0, 11.16], [0.0, 0.0, 13.39], [-2.23, 4.73, 13.39], [-4.46, 3.15, 13.39], [-2.23, 3.15, 15.62], [-4.46, 1.58, 15.62], [-2.23, 0.0, 15.62], [-4.46, 0.0, 17.85], [-2.23, 4.73, 17.85], [0.0, 3.15, 17.85], [-2.23, 3.15, 20.07], [0.0, 1.58, 20.07], [-2.23, 0.0, 20.07], [-4.45, 6.29, 22.3], [-2.22, 4.72, 22.32], [-4.45, 3.15, 22.29], [-2.22, 3.13, 24.53], [-4.44, 1.55, 24.47], [-2.23, 6.28, 24.57], [-4.4, 0.19, 26.9], [-2.26, 4.74, 26.8], [-4.52, 3.27, 26.55], [-6.68, 3.12, 6.82], [-4.45, 1.55, 6.79], [-6.68, 6.2, 6.51], [-8.91, 0.0, 8.89], [-6.68, 4.73, 8.96], [0.0, 3.16, 8.94], [-6.68, 3.15, 11.16], [0.0, 1.58, 11.16], [-6.68, 0.0, 11.16], [-4.46, 0.0, 13.39], [-6.68, 4.73, 13.39], [0.0, 3.15, 13.39], [-6.68, 3.15, 15.62], [0.0, 1.58, 15.62], [-6.68, 0.0, 15.62], [0.0, 0.0, 17.85], [-6.68, 4.73, 17.85], [-4.46, 3.15, 17.85], [-6.68, 3.15, 20.07], [-4.46, 1.58, 20.07], [-6.68, 0.0, 20.07], [-8.91, 6.28, 22.31], [-6.68, 4.72, 22.3], [-0.0, 3.14, 22.3], [-6.69, 3.14, 24.49], [-0.0, 1.53, 24.51], [-6.67, 0.01, 24.54], [-0.03, 6.29, 26.91], [-6.67, 4.85, 26.75], [-8.86, 3.16, 26.62], [-1.48, 0.49, 39.66], [-2.99, 4.9, 39.44], [-5.5, 5.51, 39.16], [-0.43, 4.68, 39.35], [-7.04, 3.61, 39.07], [-4.49, 3.07, 39.1], [-2.0, 2.72, 38.78], [-8.49, 1.65, 38.83], [-3.46, 0.66, 38.28], [-6.02, 1.45, 38.25], [-7.55, 5.74, 37.79], [-8.89, 3.64, 37.13], [-2.57, 4.37, 37.01], [-6.31, 3.68, 36.74], [-4.1, 2.32, 36.61], [-1.43, 1.8, 36.55], [-7.78, 1.45, 36.33], [-5.56, 0.1, 36.23], [-0.31, 5.63, 35.83], [-2.97, 0.14, 35.76], [-4.43, 4.38, 35.23], [-5.87, 2.31, 34.7], [-8.51, 3.1, 34.66], [-3.28, 2.36, 34.28], [-1.08, 0.99, 34.17], [-7.35, 0.56, 34.01], [-4.71, 0.14, 33.86], [-2.51, 5.07, 33.74], [-6.18, 4.29, 33.33], [-8.85, 5.11, 33.29], [-1.4, 3.06, 32.76], [-2.85, 1.01, 32.2], [-5.4, 1.82, 32.19], [-0.26, 1.04, 31.84], [-6.9, 5.96, 31.68], [-4.32, 5.57, 31.41], [-1.74, 5.19, 31.36], [-8.41, 3.76, 31.26], [-3.11, 3.02, 30.83], [-5.8, 3.79, 30.77], [-7.18, 1.72, 30.39], [-8.69, 5.99, 29.81], [-2.52, 0.31, 29.35], [-6.27, 5.97, 29.07], [-4.0, 4.58, 29.03], [-1.28, 4.29, 29.05], [-7.61, 3.82, 28.95], [-5.17, 2.13, 29.01], [-0.31, 1.88, 29.02], [-2.72, 2.43, 28.32]], "largest_force_eV_per_A": 0.011}, "notes_on_the_results": {"warnings": ["Alone, the slab of HfPdSn has states deep in its gap, as a face that isn't fully reconstructed does. Its bare levels, the dipole and the work may therefore be far from a real surface's, and so may the line-up where the crystals hardly bond."]}, "run_times": ["structure search with the learned potential PET-MAD and D3 (110 atoms): 357 s on 16 vCPUs (AMD EPYC).", "r²SCAN+rVV10 potentials and edges of a bulk crystal in our DFT code (3 atoms): 12 s on 16 vCPUs (Intel Xeon).", "HSE06 band edges of a bulk crystal in our DFT code (3 atoms): 8 s on 16 vCPUs (AMD EPYC).", "r²SCAN+rVV10 relaxation of a slab in our DFT code, 7 runs (50 to 110 atoms): 77 to 498 s each on 16 vCPUs (AMD EPYC).", "r²SCAN+rVV10 single point of a slab in our DFT code, 7 runs (50 to 110 atoms): 41 to 497 s each on 16 vCPUs (AMD EPYC, Intel Xeon)."]}